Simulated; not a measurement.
{"formula": "Lu3Y13O24", "space_group": "P1", "property": "dielectric response", "method": {"name": "r²SCAN perturbation theory, at 0 K", "program": "dft", "known_error": "In our tests against measurements, in r²SCAN, electronic permittivities of main-group and closed-shell compounds were typically 4% too high (65 crystals), and static ones under 20 were 4% off (85, mostly measured at room temperature)."}, "notes": ["The indices and the reflectance, at normal incidence, hold well below the gap and above the vibrations, and the polarisability is by Clausius and Mossotti's relation. A single permittivity is a mean over directions, and the single index and the reflectance follow from the mean electronic permittivity. The principal indices are listed lowest first, and the birefringence is their spread.", "Tensors have x along a and y in the plane of a and b, and a Born tensor is that of the atom at its site's listed position, with a row for each direction of the field. An element's sites are numbered in the structure's order.", "The listed frequencies are harmonic, at Γ and transverse, with each degenerate set given once. Stability away from Γ wasn't calculated.", "The static permittivity is for a cell that keeps its shape, so it leaves out any part from a piezoelectric strain.", "The remaining notes are on the crystal's structure and ground state.", "The gap in r²SCAN is typically 20 to 30% too narrow, by our tests."], "structure": {"cell": {"a": 9.138, "b": 9.146, "c": 9.151, "alpha": 109.48, "beta": 109.45, "gamma": 109.39}, "sites": [["Lu", "1a", 0, 0, 0], ["Lu", "1a", 0.2162, 0.7524, 0.9674], ["Lu", "1a", 0.4993, 0.0006, 0.4986], ["Y", "1a", 0.034, 0.7849, 0.2489], ["Y", "1a", 0.2487, 0.0323, 0.7827], ["Y", "1a", 0.2493, 0.5347, 0.2819], ["Y", "1a", 0.2829, 0.25, 0.5318], ["Y", "1a", 0.4667, 0.7191, 0.7503], ["Y", "1a", 0.4977, 0.5006, 1], ["Y", "1a", 0.5308, 0.2813, 0.2499], ["Y", "1a", 0.7158, 0.7511, 0.4684], ["Y", "1a", 0.7488, 0.9673, 0.2167], ["Y", "1a", 0.7504, 0.4681, 0.7186], ["Y", "1a", 0.782, 0.2488, 0.0321], ["Y", "1a", 0.9657, 0.217, 0.7507], ["Y", "1a", 0.9999, 0.5011, 0.5013], ["O", "1a", 0.0143, 0.4729, 0.7453], ["O", "1a", 0.0328, 0.0441, 0.2682], ["O", "1a", 0.043, 0.2684, 0.0329], ["O", "1a", 0.2273, 0.2705, 0.759], ["O", "1a", 0.2287, 0.4592, 0.4893], ["O", "1a", 0.2372, 0.7711, 0.7308], ["O", "1a", 0.2637, 0.9887, 0.5319], ["O", "1a", 0.2674, 0.0299, 0.0428], ["O", "1a", 0.2748, 0.7661, 0.2277], ["O", "1a", 0.457, 0.49, 0.2292], ["O", "1a", 0.4644, 0.7407, 0.0108], ["O", "1a", 0.4899, 0.2258, 0.4579], ["O", "1a", 0.5082, 0.7764, 0.5423], ["O", "1a", 0.5301, 0.2606, 0.9893], ["O", "1a", 0.5421, 0.5119, 0.7725], ["O", "1a", 0.724, 0.2352, 0.7681], ["O", "1a", 0.7319, 0.9669, 0.957], ["O", "1a", 0.7358, 0.0117, 0.4679], ["O", "1a", 0.7612, 0.23, 0.272], ["O", "1a", 0.7702, 0.5421, 0.5111], ["O", "1a", 0.7705, 0.7296, 0.2394], ["O", "1a", 0.9587, 0.733, 0.967], ["O", "1a", 0.966, 0.957, 0.732], ["O", "1a", 0.9886, 0.5326, 0.2598]], "relaxed_in": "r²SCAN", "starting_structure": "a guess, made by putting other elements into another crystal's structure, and relaxing or resizing it with learned potentials"}, "values": {"static_permittivity": 12.8, "electronic_permittivity": 3.78, "ionic_permittivity": 8.99, "refractive_index": 1.94, "principal_refractive_indices": [1.942, 1.943, 1.944], "birefringence": 0.002, "reflectance_below_the_gap": 0.103, "electronic_polarisability_Å3_per_formula_unit": 67.6, "static_permittivity_tensor": [[12.8, 0, 0], [0, 12.7, 0], [0, 0, 12.7]], "electronic_permittivity_tensor": [[3.78, 0, 0], [0, 3.77, 0], [0, 0, 3.77]], "born_charges_e": [{"site": "Lu1", "mean": 3.69, "tensor": [[3.99, -0.28, -0.34], [-0.21, 3.83, -0.53], [-0.39, -0.51, 3.23]]}, {"site": "Lu2", "mean": 3.51, "tensor": [[3.76, 0.01, -0.32], [-0.03, 3.2, -0.07], [-0.34, -0.1, 3.57]]}, {"site": "Lu3", "mean": 3.68, "tensor": [[3.97, -0.19, 0.39], [-0.25, 3.83, 0.48], [0.35, 0.52, 3.24]]}, {"site": "Y1", "mean": 3.63, "tensor": [[3.87, -0.25, 0.13], [-0.25, 3.68, -0.11], [0.16, -0.13, 3.34]]}, {"site": "Y2", "mean": 3.63, "tensor": [[3.4, 0.12, -0.16], [0.09, 4.01, -0.24], [-0.15, -0.22, 3.48]]}, {"site": "Y3", "mean": 3.63, "tensor": [[3.86, 0.24, 0.16], [0.27, 3.54, 0.23], [0.14, 0.21, 3.49]]}, {"site": "Y4", "mean": 3.63, "tensor": [[3.4, -0.2, -0.03], [-0.17, 3.8, 0.31], [-0.01, 0.33, 3.69]]}, {"site": "Y5", "mean": 3.63, "tensor": [[3.41, 0.09, 0.17], [0.08, 3.43, -0.12], [0.13, -0.1, 4.05]]}, {"site": "Y6", "mean": 3.78, "tensor": [[2.91, 0, -0.02], [0, 4.22, 0.04], [-0.01, -0.03, 4.21]]}, {"site": "Y7", "mean": 3.63, "tensor": [[3.38, 0.08, 0.16], [0.08, 3.46, -0.12], [0.13, -0.09, 4.06]]}, {"site": "Y8", "mean": 3.63, "tensor": [[3.39, -0.2, -0.01], [-0.17, 3.81, 0.3], [0.01, 0.33, 3.7]]}, {"site": "Y9", "mean": 3.63, "tensor": [[3.42, 0.12, -0.17], [0.09, 3.98, -0.23], [-0.15, -0.21, 3.49]]}, {"site": "Y10", "mean": 3.63, "tensor": [[3.86, 0.26, 0.18], [0.29, 3.54, 0.24], [0.17, 0.22, 3.49]]}, {"site": "Y11", "mean": 3.63, "tensor": [[3.88, 0.01, -0.3], [-0.02, 3.33, -0.09], [-0.31, -0.11, 3.69]]}, {"site": "Y12", "mean": 3.63, "tensor": [[3.87, -0.25, 0.14], [-0.25, 3.69, -0.08], [0.17, -0.11, 3.33]]}, {"site": "Y13", "mean": 3.79, "tensor": [[4.08, 0.41, -0.04], [0.41, 3.03, 0.02], [0.03, 0.05, 4.25]]}, {"site": "O1", "mean": -2.42, "tensor": [[-2.17, -0.01, 0.03], [-0.11, -2.83, -0.09], [0.01, -0.03, -2.26]]}, {"site": "O2", "mean": -2.43, "tensor": [[-2.37, -0.03, -0.21], [-0.09, -2.2, -0.04], [-0.27, 0.02, -2.72]]}, {"site": "O3", "mean": -2.43, "tensor": [[-2.17, 0.05, -0.01], [0.09, -2.45, -0.27], [0.08, -0.22, -2.67]]}, {"site": "O4", "mean": -2.44, "tensor": [[-2.75, -0.3, 0.06], [-0.2, -2.31, -0.02], [0.01, -0.02, -2.28]]}, {"site": "O5", "mean": -2.44, "tensor": [[-2.43, 0.22, -0.11], [0.23, -2.62, 0.25], [-0.06, 0.15, -2.28]]}, {"site": "O6", "mean": -2.44, "tensor": [[-2.39, 0.2, 0.09], [0.29, -2.6, -0.22], [0.08, -0.16, -2.34]]}, {"site": "O7", "mean": -2.43, "tensor": [[-2.45, -0.02, 0.26], [-0.05, -2.15, 0.11], [0.24, 0, -2.68]]}, {"site": "O8", "mean": -2.41, "tensor": [[-2.42, -0.2, -0.12], [-0.16, -2.52, -0.2], [-0.15, -0.31, -2.3]]}, {"site": "O9", "mean": -2.41, "tensor": [[-2.16, -0.04, -0.02], [0.03, -2.35, 0.23], [-0.11, 0.27, -2.71]]}, {"site": "O10", "mean": -2.45, "tensor": [[-2.74, 0.19, 0.24], [0.1, -2.28, 0], [0.18, -0.01, -2.32]]}, {"site": "O11", "mean": -2.42, "tensor": [[-2.75, 0.12, -0.28], [0.1, -2.26, 0.04], [-0.15, 0.03, -2.24]]}, {"site": "O12", "mean": -2.43, "tensor": [[-2.38, -0.15, 0.14], [-0.18, -2.59, 0.19], [0.23, 0.25, -2.33]]}, {"site": "O13", "mean": -2.43, "tensor": [[-2.37, -0.14, 0.13], [-0.18, -2.59, 0.19], [0.22, 0.25, -2.33]]}, {"site": "O14", "mean": -2.44, "tensor": [[-2.74, 0.11, -0.28], [0.1, -2.31, 0.02], [-0.17, 0.02, -2.28]]}, {"site": "O15", "mean": -2.44, "tensor": [[-2.75, 0.19, 0.25], [0.09, -2.27, 0.01], [0.18, 0, -2.32]]}, {"site": "O16", "mean": -2.43, "tensor": [[-2.18, -0.03, -0.04], [0.03, -2.4, 0.21], [-0.11, 0.25, -2.71]]}, {"site": "O17", "mean": -2.43, "tensor": [[-2.47, -0.22, -0.14], [-0.18, -2.5, -0.19], [-0.16, -0.29, -2.33]]}, {"site": "O18", "mean": -2.43, "tensor": [[-2.45, -0.01, 0.24], [-0.05, -2.16, 0.1], [0.23, 0, -2.69]]}, {"site": "O19", "mean": -2.45, "tensor": [[-2.4, 0.2, 0.08], [0.29, -2.6, -0.23], [0.06, -0.17, -2.33]]}, {"site": "O20", "mean": -2.44, "tensor": [[-2.43, 0.22, -0.11], [0.22, -2.62, 0.26], [-0.07, 0.16, -2.28]]}, {"site": "O21", "mean": -2.44, "tensor": [[-2.74, -0.29, 0.05], [-0.2, -2.31, -0.02], [-0.01, -0.02, -2.27]]}, {"site": "O22", "mean": -2.43, "tensor": [[-2.19, 0.05, -0.01], [0.1, -2.43, -0.28], [0.07, -0.23, -2.65]]}, {"site": "O23", "mean": -2.43, "tensor": [[-2.37, -0.04, -0.21], [-0.1, -2.2, -0.02], [-0.27, 0.02, -2.72]]}, {"site": "O24", "mean": -2.44, "tensor": [[-2.2, -0.01, 0.03], [-0.11, -2.85, -0.04], [0.02, 0.01, -2.27]]}], "infrared_active_frequencies_cm-1": [94, 102, 103, 107, 113, 114, 119, 122, 124, 129, 131, 132, 135, 140, 143, 153, 153, 154, 160, 164, 170, 175, 177, 179, 180, 183, 185, 186, 189, 194, 206, 219, 220, 221, 227, 230, 233, 235, 236, 237, 243, 244, 282, 284, 290, 291, 292, 293, 307, 313, 316, 316, 318, 319, 320, 323, 325, 326, 328, 328, 329, 330, 332, 348, 348, 349, 350, 351, 352, 354, 356, 358, 359, 360, 362, 375, 379, 380, 382, 384, 389, 392, 397, 398, 399, 411, 413, 413, 426, 436, 436, 437, 439, 452, 456, 460, 466, 468, 470, 483, 484, 486, 513, 528, 531, 533, 555, 557, 558, 567, 572, 573, 585, 587, 595, 597, 600], "permittivity_that_each_adds": [0.0, 0.01, 0.01, 0.01, 0.0, 0.01, 0.0, 0.0, 0.0, 0.01, 0.0, 0.0, 0.0, 0.0, 0.01, 0.01, 0.02, 0.03, 0.03, 0.02, 0.01, 0.03, 0.02, 0.0, 0.0, 0.0, 0.0, 0.01, 0.0, 0.0, 0.0, 0.0, 0.02, 0.03, 0.0, 0.01, 0.03, 0.01, 0.0, 0.02, 0.0, 0.0, 0.45, 0.46, 0.2, 0.47, 0.47, 1.02, 0.13, 0.58, 0.23, 0.13, 0.36, 0.04, 0.15, 0.24, 0.12, 0.04, 0.38, 0.35, 0.02, 0.0, 0.01, 0.01, 0.0, 0.01, 0.01, 0.02, 0.02, 0.13, 0.15, 0.39, 0.38, 0.72, 0.67, 0.0, 0.0, 0.0, 0.0, 0.0, 0.01, 0.01, 0.0, 0.0, 0.0, 0.02, 0.01, 0.02, 0.0, 0.0, 0.0, 0.0, 0.0, 0.02, 0.01, 0.02, 0.0, 0.0, 0.0, 0.0, 0.0, 0.0, 0.0, 0.0, 0.0, 0.0, 0.03, 0.03, 0.04, 0.0, 0.0, 0.0, 0.0, 0.0, 0.0, 0.0, 0.0], "other_optical_frequencies_cm-1": [], "highest_polar_longitudinal_frequency_cm-1": 620}, "ground_state": {"method": "r²SCAN", "program": "dft", "energy_above_hull_meV_per_atom": 2, "magnetic_order": "none"}, "notes_on_the_results": {"notes": ["Of the 8.99 that the ions add to the mean permittivity, 1.02 comes from the vibration at 293 cm⁻¹ (kinetic energy 64% O and 34% Y). The lowest vibration that adds 0.1 or more is at 282 cm⁻¹ (58% Y and 36% O), and adds 0.45. The polar vibrations' mean frequency, weighted by what each adds and taken over inverse squares, is 310 cm⁻¹. That leaves out those under 154 cm⁻¹, which together add only 0.10.", "The lowest optical vibration's kinetic energy is 78% Lu and 18% Y, and the highest one's 96% O."]}, "run_times": {"this_property": ["r²SCAN DFPT Γ-point phonons, permittivity and Born charges with their ground state (40 atoms, 3×3×3 k-mesh, further k-points of its own for the field's response): 9.3 min on 16 vCPUs (Intel Xeon)."]}}